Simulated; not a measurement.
{"formula": "NaRaCuF6", "space_group": "P312", "property": "band gap", "method": {"name": "HSE06, without phonons or spin–orbit coupling, but for the values that name the coupling", "program": "dft", "known_error": "In our tests on 44 magnetic insulators of 3d metals, HSE06 missed the measured gap, mostly an edge of absorption, by 0.7 eV on average, and was usually too wide."}, "notes": ["Whether the gap is direct is judged in the zone of the magnetic cell, which is twice as large as the crystal's primitive cell and folds its bands.", "Excitations within a partly filled d shell can absorb light far below this gap.", "That is with the moments along c, and is only an estimate, since a magnet's band edges may be other states in the two methods.", "The remaining notes are on the crystal's structure and ground state.", "Nearly all the compounds of Ra from which the hull is built are copies of like elements' compounds, so a missing competing phase is likelier than usual.", "r²SCAN can choose the wrong magnetic order, or give one to a crystal that really has none."], "values": {"band_gap_eV": 4.22, "gap_type": "direct", "least_direct_gap_eV": 4.22, "band_gap_with_spin_orbit_eV": 4.16}, "structure": {"cell": {"a": 5.569, "c": 5.547}, "sites": [["Na", "1a", 0, 0, 0], ["Ra", "1d", "1/3", "2/3", 0.5], ["Cu", "1e", "2/3", "1/3", 0], ["F", "6l", 0.381, 0.0645, 0.1978]], "relaxed_in": "r²SCAN", "starting_structure": "a guess, made by putting other elements into a known structure and scaling its cell"}, "ground_state": {"method": "r²SCAN", "program": "dft", "energy_above_hull_meV_per_atom": 8, "band_gap_eV": 2.25, "band_gap_with_spin_orbit_eV": 2.19, "magnetic_order": "antiferromagnetic"}, "notes_on_the_results": {"notes": ["The gap with spin–orbit coupling is HSE06's, less the 0.06 eV that the coupling takes from the gap in r²SCAN on this structure."]}, "run_times": {"this_property": ["HSE06 single point with band energies (18 atoms, 32 k-points, bands at 2 k-points, spin-polarised): 73 s on 32 vCPUs (Intel Xeon)."]}}